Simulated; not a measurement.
{"series": "Adsorption of the compounds MCl4 on fluorinated anatase TiO₂(001), with 4.7 terminal F per nm²", "what_changes": "the central atom M", "about": "These values are gathered from the members' own records, and the series may have further members that aren't given here. A pair of members is compared in the methods that have both. The methods disagree on it if two put it in opposite orders, each by more than any stated margin, and it's otherwise too close to tell if one is within that margin. Signs are counted likewise. A percentage is null where the mean size is within the margin. Agreement between methods doesn't show that they're right.", "quantities": [{"quantity": "adsorption energy, in eV", "methods_and_checks": ["Plane-wave PAW DFT, with one adsorbate in a periodic slab's cell. A learned potential proposed the poses, r²SCAN+rVV10 relaxed the best, and the other functionals took its lowest structure, which they relaxed again on metals and left as it was elsewhere, so another form may be lower in them. Each value is for the lowest structure found in which the adsorbate stays whole, counted from the clean slab and the free adsorbate, and is negative for binding. A member that reacted in every start, or in effect in its lowest structure, is missing. Reactions weren't searched for and no barrier was calculated, so a member with no remark on a lower product may be only metastable too. Members can also differ in their cell, as each one's coverage shows, and unlike surfaces in their slab's thickness and in how fully they're ended."], "members": [{"member": "SiCl4", "note": "0.8 per nm²; Cl bonded to the surface's Ti at 2.42 Å; its class is unchecked against measurements", "r²SCAN+rVV10": -1.03, "rev-vdW-DF2": -0.72, "RPBE-D3": -0.41, "HSE06-D3": -1.1, "ωB97M-V": -1.01}, {"member": "TiCl4", "note": "0.8 per nm²; Ti bonded to the surface's O at 1.87 Å; its class is unchecked against measurements", "r²SCAN+rVV10": -1.37, "rev-vdW-DF2": -0.98, "RPBE-D3": -0.71, "HSE06-D3": -1.5, "ωB97M-V": -1.38}, {"member": "ZrCl4", "note": "0.8 per nm²; Zr bonded to the surface's O at 2.11 Å; its class is unchecked against measurements", "r²SCAN+rVV10": -2.19, "rev-vdW-DF2": -1.48, "RPBE-D3": -0.5, "HSE06-D3": -2.26, "ωB97M-V": -2.32}, {"member": "HfCl4", "note": "0.8 per nm²; Hf bonded to the surface's O at 2.10 Å; its class is unchecked against measurements", "r²SCAN+rVV10": -2.15, "rev-vdW-DF2": -1.4, "RPBE-D3": -0.39, "HSE06-D3": -2.18, "ωB97M-V": -2.25}], "agreement": {"margin": 0.05, "all methods": {"on_each_member's_sign": {"agree": 4, "disagree": 0}, "on_each_pair's_order": {"agree": 2, "disagree": 2, "too_close_to_tell": 2}}, "rev-vdW-DF2 against r²SCAN+rVV10": {"on_each_member's_sign": {"agree": 4, "disagree": 0}, "on_each_pair's_order": {"agree": 5, "disagree": 0, "too_close_to_tell": 1}, "mean_difference": 0.54, "mean_absolute_difference_as_percent_of_the_mean_size": 32.0, "mean_absolute_difference_in_changes_between_members_as_percent_of_their_mean_size": 38.5}, "RPBE-D3 against r²SCAN+rVV10": {"on_each_member's_sign": {"agree": 4, "disagree": 0}, "on_each_pair's_order": {"agree": 2, "disagree": 2, "too_close_to_tell": 2}, "mean_difference": 1.18, "mean_absolute_difference_as_percent_of_the_mean_size": 70.2, "mean_absolute_difference_in_changes_between_members_as_percent_of_their_mean_size": 104.5}, "HSE06-D3 against r²SCAN+rVV10": {"on_each_member's_sign": {"agree": 4, "disagree": 0}, "on_each_pair's_order": {"agree": 5, "disagree": 0, "too_close_to_tell": 1}, "mean_difference": -0.075, "mean_absolute_difference_as_percent_of_the_mean_size": 4.5, "mean_absolute_difference_in_changes_between_members_as_percent_of_their_mean_size": 7.0}, "ωB97M-V against r²SCAN+rVV10": {"on_each_member's_sign": {"agree": 4, "disagree": 0}, "on_each_pair's_order": {"agree": 5, "disagree": 0, "too_close_to_tell": 1}, "mean_difference": -0.055, "mean_absolute_difference_as_percent_of_the_mean_size": 3.9, "mean_absolute_difference_in_changes_between_members_as_percent_of_their_mean_size": 12.7}}}]}